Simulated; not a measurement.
{"film": "amorphous In–Ga oxide (In:Ga = 1:5)", "defect": "one H in an oxygen vacancy", "series": "Single H atoms in oxygen vacancies in amorphous In–Ga oxide (In:Ga = 1:5), from site to site", "method": "Plane-wave PAW DFT in our DFT code, at the one k-point (¼, ¼, ¼) and at the film's own fixed lattice. r²SCAN found the structures, with the middle of a smooth cutoff at 330 eV in the searches and then at 540 eV. HSE06, DD-PBE0 and HISS are single points at those structures, at 510 eV. DD-PBE0 has 1/ε∞ = 0.298 of exact exchange, by the film's calculated ε∞, and HISS is a double range-separated hybrid. An even number of electrons was relaxed without spin, and then tested for a lower magnetic state in r²SCAN, but in the hybrids only at saddles with a narrow gap. \"HSE06, relaxed\" is no single point, but has each structure converged again in HSE06. At each charge DFT relaxed starting structures about the site, and for a full shell that stayed there a learned potential proposed more. The lowest form at the site was taken, which needn't be the lowest in the cell. Where hops were searched, it then settled, step by step, into any lower minimum that it reaches with its electrons kept, either over less than 0.2 eV or, if that minimum is no hop away, by a way no higher than its lowest hop. Values are for the settled form unless they say otherwise. Only forms with the H on metal were searched, and a hydroxyl beside trapped electrons may lie lower. Further electrons count as the defect's if a metal within 4.2 Å of the H has a good share of them, so their trap may be a new bond beside it. Some starts at −1 moved metals or an O by 1 to 3 Å to make room for one, and how fast such a form arises is unknown. The learned potential followed up only the first round of those starts, and only where that gave a new or lower form. A hop moves an O or H by over 1.5 Å to another site, or changes what an H is bonded to. It keeps any trapped electrons at every minimum and saddle on its way, and in r²SCAN has a barrier back of at least 0.15 eV. Its barrier is r²SCAN's highest saddle over the start, with no zero-point energy or correction for images. Where it has several, those within 0.1 eV of that one were tested too, and some lower ones, as where its prefactor is large. Its rate adds the waiting time over any of them that lengthens the wait by a quarter or more in some method. An untested one may still be the slowest. A rate is along that one way, and counts no time in any minimum but the start. A hop's end may fall further. A single hop may be undone, so these aren't the activation energies of diffusion. Climbing-image nudged elastic bands (NEBs) ran towards the likeliest neighbouring minima. A saddle was sought at each hump, and any that converged was relaxed down both sides, until saddles, or NEBs with no hump, joined the two ends, or a few rounds had run. The lowest hops found are given, with each sort of end in turn. Rates are from harmonic transition-state theory with quantum modes and no thermal expansion, times Skodje and Truhlar's tunnelling factor for a parabolic barrier. A prefactor is one saddle's rate divided by exp(−barrier/kT), so it includes the zero-point energy, which the barrier leaves out. Every method's rate has r²SCAN's prefactor, in which any other mode within 15 cm⁻¹ of zero counts as 15. The modes are the whole cell's, at the lower cutoff. Structures and charges are r²SCAN's. In, Ga and Zn count as bonded to O within 2.65, 2.35 and 2.5 Å, and to H within 2.45, 2.2 and 2.25. A bond to O is broken or made if it passes that by 0.15 Å on both sides. Coordinates are in Å from the O, the vacant site, the H or the middle of two H.", "film's_making": "The film is modelled by 8 cubic, periodic and stoichiometric cells of 180 atoms, with no surface and no hydrogen of their own. A learned potential cooled each from a melt, at 10 K/ps from 1,900 to 700 K, at no pressure. r²SCAN relaxed the cells to zero pressure, though a cube keeps a shear stress of about 1 GPa, and aged them: it put a vacancy (neutral, and +2) or a proton at each O, or a hydride beside each metal atom, relaxed, undid that and relaxed again, and kept any form that was over 0.04 eV lower with no O–O or metal–metal bond. A wider search can still find lower ones. A sputtered or ALD film isn't made so, and its structure may differ.", "known_errors": "At 34 sites r²SCAN's search was repeated with twice the effort and another seed. Of their 50 lowest barriers, 37 stayed within 0.05 eV. The rest moved by a median of 24%, and three several-fold, mostly as the defect began in another form. At the full cutoff and with opposite finite differences, 12 hops' r²SCAN prefactors moved by 0.08 of a decade (root mean square; 20%), but the harmonic approximation itself wasn't tested. Converged again in cells eight times as large, in r²SCAN at the lower cutoff, 61 barriers moved by 0.10 eV (root mean square; 12% of their mean), and most where the defect rearranges the film widely. Nine more had saddles whose filled level lay over r²SCAN's conduction edge or within 0.3 eV of it, and at least four of those ionised. Even with their electrons kept at the defect, the nine fell by 25% on average (17% in HSE06 at those structures), and two by over 75%. At the same structures, 31 r²SCAN barriers differed in VASP by 0.05 eV (root mean square; 6%). Against the RPA at the same structures, 36 barriers of defects with H were on average 12% lower in r²SCAN, and 7 to 8% in HSE06 and DD-PBE0, while HISS's scattered by 12%. For 24 of bare vacancies, the root mean square difference was 5% in HSE06 and DD-PBE0, 10% in r²SCAN and 14% in HISS.", "lab_check": "We found no measured barrier or rate that is known to be this defect's, so these values are unchecked. Models of films' anneals and transistors' drift that were built on like calculations have missed their tests against measurements.", "cell": {"atoms": "In12 Ga60 O108", "side_Å": 13.13, "film's_density_g/cm³": 5.5}, "site": "cell 6, site 141 (InGa2), an O that was chosen at random, apart from its cell's others", "charges": [{"charge": "+1", "start": {"vacant_O_site_in_the_perfect_film": {"its_metals_(and_how_many_O_each_has)": "Ga at 1.84 Å (5 O), Ga at 1.87 Å (4 O), In at 2.09 Å (5 O)", "Bader_charge_e": -1.3, "electron's_potential_energy_over_the_mean_at_O_eV": -0.05}, "hydrogen_is": "H on metal", "hydrogen": [{"nearest_O_Å": 2.693, "its_metals": "Ga at 1.56 Å (3 O), In at 2.29 Å (5 O)", "Bader_charge_e": -0.4}]}, "search": "90 relaxations at neighbouring places, 53 NEBs and 68 saddles", "hops": [{"hop": "the O about the H rearrange", "saddles_on_the_way": 4, "H_moves_Å": [0.92], "film's_change": {"furthest_move": "O by 1.64 Å", "move_over_0.5_Å": "19 O, 8 Ga and 1 In", "bonds_broken": "2 In–O and 9 Ga–O", "bonds_made": "2 In–O and 9 Ga–O"}, "saddle": {"its_unstable_mode_moves_most": "O", "hydrogen": [{"nearest_O_Å": 2.642, "its_metals": "Ga at 1.55 Å (3 O), In at 2.29 Å (5 O)", "Bader_charge_e": -0.4}], "moving_O's_metals": "Ga at 1.87 Å (5 O), In at 1.99 Å (5 O)", "atoms_within_3.5_Å_of_the_moving_O_xyz": "O 0.00 0.00 0.00; Ga 0.03 1.51 1.10; In -0.98 0.68 -1.59; O -0.83 0.25 2.42; O -0.73 2.45 -0.49; H 1.00 -0.02 -2.49; Ga -2.33 -0.14 1.50; O -2.98 0.11 -0.40; O 2.93 -0.43 -0.67; O 1.80 1.98 1.53; Ga 2.24 0.77 -1.99; O -1.88 -2.49 -0.30; O 1.89 -0.53 2.62; Ga 2.32 -2.15 -1.04; O 1.03 -3.18 -0.37; Ga 0.24 -1.02 3.21", "imaginary_wavenumber_cm⁻¹": 128}, "end": {"hydrogen_is": "H on metal", "hydrogen": [{"nearest_O_Å": 2.357, "its_metals": "Ga at 1.59 Å (3 O), Ga at 2.14 Å (4 O)", "Bader_charge_e": -0.43}]}, "end_over_the_start_eV": {"r²SCAN": 0.5, "HSE06": 0.45, "DD-PBE0": 0.46, "HISS": 0.48, "HSE06, relaxed": 0.47}, "barrier_eV": {"r²SCAN": 1.33, "HSE06": 1.35, "DD-PBE0": 1.41, "HISS": 1.54, "HSE06, relaxed": 1.37}, "barrier's_range_across_methods": {"eV": 0.22, "percent_of_their_mean": 15}, "zero-point_change_eV": -0.02, "rates": {"100 °C": {"prefactor_THz": 14.0, "log10_of_the_rate_per_second": {"r²SCAN": -4.7, "HSE06": -5.1, "DD-PBE0": -5.9, "HISS": -7.7, "HSE06, relaxed": -5.4}, "range_in_decades": 2.9, "H's_rate_over_D's": 1.0}, "250 °C": {"prefactor_THz": 14.0, "log10_of_the_rate_per_second": {"r²SCAN": 0.4, "HSE06": 0.1, "DD-PBE0": -0.5, "HISS": -1.7, "HSE06, relaxed": -0.1}, "range_in_decades": 2.1, "H's_rate_over_D's": 1.0}, "400 °C": {"prefactor_THz": 14.0, "log10_of_the_rate_per_second": {"r²SCAN": 3.2, "HSE06": 3.0, "DD-PBE0": 2.6, "HISS": 1.6, "HSE06, relaxed": 2.9}, "range_in_decades": 1.6, "H's_rate_over_D's": 1.0}}}, {"hop": "from H on metal to a hydroxyl", "saddles_on_the_way": 2, "H_moves_Å": [3.12], "film's_change": {"furthest_move": "In by 1.17 Å", "move_over_0.5_Å": "1 In and 2 O", "bonds_broken": "2 In–O", "bonds_made": "2 Ga–O"}, "saddle": {"its_unstable_mode_moves_most": "H", "hydrogen": [{"nearest_O_Å": 1.227, "next_O_Å": 2.69, "between_those_O_Å": 3.53, "nearest_O's_metals": "Ga at 1.91 Å (4 O), Ga at 1.93 Å (4 O), In at 2.40 Å (6 O)", "Bader_charge_e": 0.2}], "atoms_within_3.5_Å_of_the_moving_H_xyz": "H 0.00 0.00 0.00; O -0.86 0.71 -0.51; Ga 1.55 -0.49 0.92; In -1.75 -0.31 1.46; Ga -2.01 -0.48 -1.50; Ga -0.19 2.47 -0.86; O 2.61 0.07 -0.66; O -2.27 -1.67 -0.15; O -0.69 1.32 2.46; O 2.10 1.20 1.63; Ga 2.14 -0.11 -2.42; O 0.64 0.74 -3.19; O 1.46 2.69 -1.61; O -1.37 -1.31 -2.93", "imaginary_wavenumber_cm⁻¹": 1113}, "end": {"hydrogen_is": "a hydroxyl", "hydrogen": [{"nearest_O_Å": 1.009, "next_O_Å": 1.66, "between_those_O_Å": 2.64, "nearest_O's_metals": "Ga at 1.94 Å (4 O), Ga at 1.95 Å (4 O)", "Bader_charge_e": 0.61}], "trapped_electrons": {"of_the_highest_filled_level": "Ga with 3 O has 19% (and gains 0.59 e), In with 3 O has 18% (and gains 0.65 e)", "closest_of_those_metals": "Ga–In at 2.57 Å, against 3.27 in the perfect film"}}, "end_over_the_start_eV": {"r²SCAN": 0.95, "HSE06": 0.9, "DD-PBE0": 1.0, "HISS": 1.26, "HSE06, relaxed": 0.91}, "barrier_eV": {"r²SCAN": 1.55, "HSE06": 1.67, "DD-PBE0": 1.77, "HISS": 2.03, "HSE06, relaxed": 1.68}, "barrier's_range_across_methods": {"eV": 0.48, "percent_of_their_mean": 28}, "zero-point_change_eV": -0.12, "rates": {"100 °C": {"prefactor_THz": 2500.0, "log10_of_the_rate_per_second": {"r²SCAN": -5.6, "HSE06": -7.2, "DD-PBE0": -8.5, "HISS": -12.1, "HSE06, relaxed": -7.3}, "range_in_decades": 6.5, "H's_rate_over_D's": 3.2}, "250 °C": {"prefactor_THz": 800.0, "log10_of_the_rate_per_second": {"r²SCAN": 0.0, "HSE06": -1.2, "DD-PBE0": -2.2, "HISS": -4.7, "HSE06, relaxed": -1.3}, "range_in_decades": 4.7, "H's_rate_over_D's": 2.1}, "400 °C": {"prefactor_THz": 500.0, "log10_of_the_rate_per_second": {"r²SCAN": 3.1, "HSE06": 2.2, "DD-PBE0": 1.4, "HISS": -0.5, "HSE06, relaxed": 2.1}, "range_in_decades": 3.6, "H's_rate_over_D's": 1.8}}}, {"hop": "from H on metal to a hydroxyl", "saddles_on_the_way": 5, "H_moves_Å": [3.34], "film's_change": {"furthest_move": "In by 1.51 Å", "move_over_0.5_Å": "2 In, 10 Ga and 23 O", "bonds_broken": "6 In–O and 12 Ga–O", "bonds_made": "3 In–O and 10 Ga–O"}, "saddle": {"its_unstable_mode_moves_most": "H", "hydrogen": [{"nearest_O_Å": 1.372, "next_O_Å": 2.75, "between_those_O_Å": 3.43, "nearest_O's_metals": "Ga at 1.84 Å (4 O), Ga at 1.87 Å (4 O)", "its_metals": "Ga at 1.77 Å (4 O)", "Bader_charge_e": 0.05}], "atoms_within_3.5_Å_of_the_moving_H_xyz": "H 0.00 0.00 0.00; O 0.99 -0.63 0.71; Ga -0.48 1.35 -1.03; Ga 0.66 -2.31 0.05; O 0.63 2.67 -0.14; In -2.79 -0.39 0.06; O -2.00 2.21 0.33; O 0.91 1.54 -2.43; O -2.37 0.06 2.01; Ga 2.80 -0.95 1.05; Ga -1.62 1.75 2.10; O 0.66 -2.60 -1.78; O 0.12 1.92 2.60; O -0.70 -3.26 0.73", "imaginary_wavenumber_cm⁻¹": 1181}, "end": {"hydrogen_is": "a hydroxyl", "hydrogen": [{"nearest_O_Å": 1.0, "next_O_Å": 1.79, "between_those_O_Å": 2.76, "nearest_O's_metals": "Ga at 1.91 Å (4 O), Ga at 1.91 Å (4 O)", "Bader_charge_e": 0.65}], "trapped_electrons": {"of_the_highest_filled_level": "Ga with 4 O has 24% (and gains 0.70 e), In with 4 O has 16% (and gains 0.48 e)", "closest_of_those_metals": "Ga–In at 2.80 Å, against 3.27 in the perfect film"}}, "end_over_the_start_eV": {"r²SCAN": 0.65, "HSE06": 0.58, "DD-PBE0": 0.66, "HISS": 0.85, "HSE06, relaxed": 0.59}, "barrier_eV": {"r²SCAN": 1.84, "HSE06": 1.85, "DD-PBE0": 1.93, "HISS": 2.11, "HSE06, relaxed": 1.86}, "barrier's_range_across_methods": {"eV": 0.26, "percent_of_their_mean": 14}, "zero-point_change_eV": -0.09, "rates": {"100 °C": {"prefactor_THz": 2400.0, "log10_of_the_rate_per_second": {"r²SCAN": -9.5, "HSE06": -9.6, "DD-PBE0": -10.7, "HISS": -13.1, "HSE06, relaxed": -9.7}, "range_in_decades": 3.6, "H's_rate_over_D's": 3.9}, "250 °C": {"prefactor_THz": 830.0, "log10_of_the_rate_per_second": {"r²SCAN": -2.8, "HSE06": -2.9, "DD-PBE0": -3.7, "HISS": -5.4, "HSE06, relaxed": -3.0}, "range_in_decades": 2.6, "H's_rate_over_D's": 2.3}, "400 °C": {"prefactor_THz": 550.0, "log10_of_the_rate_per_second": {"r²SCAN": 0.9, "HSE06": 0.9, "DD-PBE0": 0.3, "HISS": -1.0, "HSE06, relaxed": 0.8}, "range_in_decades": 2.0, "H's_rate_over_D's": 1.9}}}]}], "note_on_the_runs": "A run of rough relaxations has up to four, with the time of all and the steps of the longest.", "run_times": ["rough r²SCAN relaxations of a search, in our DFT code, 33 runs (180 atoms): 519 to 3,399 s each on 4 vCPUs (AMD EPYC, Intel Xeon).", "rough r²SCAN bands, with their saddles and descents, in our DFT code, 28 runs (180 atoms): 439 to 4,770 s each on 4 vCPUs (AMD EPYC, Intel Xeon).", "rough r²SCAN bands, with their saddles and descents, in our DFT code, 16 runs (180 atoms): 11 to 96 s each on one H100.", "rough r²SCAN bands, with their saddles and descents, in our DFT code, 9 runs (180 atoms): 373 to 2,838 s each on 8 vCPUs (AMD EPYC, AMD EPYC 9755).", "r²SCAN saddle search and single point, in our DFT code, 3 runs (180 atoms): 14 to 19 s each on one H100.", "single points in HSE06, DD-PBE0, HISS, with the search for lower states, in our DFT code, 6 runs (180 atoms): 39 to 64 s each on one H100.", "HSE06 saddle search and single point, in our DFT code, 3 runs (180 atoms): 29 to 32 s each on one H100.", "r²SCAN relaxation and single point, in our DFT code, 3 runs (180 atoms): 12 to 22 s each on one H100.", "HSE06 relaxation and single point, in our DFT code, 3 runs (180 atoms): 23 to 35 s each on one H100.", "the whole cell's rough r²SCAN force constants, by finite differences, in our DFT code, 4 runs (180 atoms): 212 to 232 s each on one H100."]}